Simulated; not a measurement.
{"formula": "Cs2TlGdF6", "space_group": "Fm-3m", "property": "effective masses", "method": {"name": "r²SCAN without spin–orbit coupling or phonons, as the bare bands' conductivity masses, averaged over each edge's carriers at 300 K", "program": "The DFT code and BoltzTraP2 26.3.1"}, "notes": ["The distance to the next band is the least at one k-point, among the states within 0.1 eV of the edge.", "A density-of-states mass is that of one band with both spins which would hold as many carriers.", "Spin–orbit coupling on its heavy atoms can change the masses markedly.", "The moments are held in their order, which a real crystal may have lost at 300 K. Another order, even of nearly the same energy, can halve or double a heavy mass.", "Values are capped at 50 mₑ. A heavier mass is only rough, and the interpolation's noise can make it far too light.", "Coordinates of k are in the reciprocal axes of the conventional cell.", "The remaining notes are on the crystal's structure and ground state.", "Without spin–orbit coupling, the gap in r²SCAN of a halide of Tl or Pb is typically about 10% too narrow.", "With spin–orbit coupling a gap in r²SCAN is usually too narrow, so it needn't be nearer the real one than the gap without.", "r²SCAN can choose the wrong magnetic order, or give one to a crystal that really has none."], "caution": "Some of these results are doubtful; see the notes after them.", "values": {"electron_mass_mₑ": "over 50", "electron_density_of_states_mass_mₑ": 30, "effective_density_of_conduction_states_at_300_K_per_cm3": 4e+21, "conduction_bottom_at": "near k = (0.5, 0.5, 0.06)", "distance_to_the_next_conduction_band_of_its_spin_eV": 0.14, "distance_to_the_conduction_bottom_of_the_other_spin_eV": 0.23, "hole_mass_mₑ": 1.0, "hole_density_of_states_mass_mₑ": 1.5, "effective_density_of_valence_states_at_300_K_per_cm3": 4.7e+19, "valence_top_at": "L", "distance_to_the_next_valence_band_of_its_spin_eV": 1.36, "distance_to_the_valence_top_of_the_other_spin_eV": 0.14}, "structure": {"cell": {"a": 9.724}, "sites": [["Cs", "8c", 0.25, 0.25, 0.25], ["Tl", "4a", 0, 0, 0], ["Gd", "4b", 0.5, 0.5, 0.5], ["F", "24e", 0.273, 0, 0]], "relaxed_in": "r²SCAN", "starting_structure": "a guess, made by putting other elements into another crystal's structure, and relaxing or resizing it with learned potentials"}, "ground_state": {"method": "r²SCAN", "program": "dft", "energy_above_hull_meV_per_atom": 36, "magnetic_order": "ferromagnetic", "kind_of_order_is_decided_in_this_method": false}, "notes_on_the_results": {"notes": ["Electrons, whose edge lies at a point near k = (0.5, 0.5, 0.06): 3100 mₑ in all directions. Their density-of-states mass, that of one band with both spins which would hold as many carriers as all their valleys do, is 29.5 mₑ. At the edge's own wavevector, the next band of its spin lies 0.15 eV higher. Among the states within 0.1 eV of the edge, that vertical distance falls to about 0.14 eV. The other spin's edge lies about 0.23 eV higher.", "HSE06 puts the conduction bottom near k = (0.67, 0, 0), so the electrons' masses may differ from these.", "The conduction bottom is probably gadolinium's empty 4f level, as it chiefly was in 161 of the 162 similar crystals with such heavy electrons whose edges we analysed. The electrons' masses then depend strongly on where that level falls, and in one repeat a second code's was nearly three times as heavy.", "The remaining notes are on the crystal's structure and ground state.", "The magnetic order is undecided, since the lowest states are too close to rank with confidence.", "The gap depends on the order: in r²SCAN and on the same k-points, another state, with opposed spins and no net moment, has a gap that is 0.07 eV wider."], "on_the_method": {"known_error": "We have no test on magnets or on bands as narrow as its electrons', whose masses depend strongly on the functional, and whose real carriers often hop as small polarons."}}, "run_times": {"this_property": ["r²SCAN single point with band energies, 2 runs (10 atoms, 6×6×6 k-mesh, spin-polarised): 21 s (bands at 1 k-point) and 25 s (bands at 16 k-points) on 4 vCPUs (Intel Xeon).", "r²SCAN single point with band energies, 4 runs (10 atoms, 6×6×6 k-mesh, spin-polarised): from 15 s (bands at 78 k-points) to 36 s (bands at 320 k-points) on 16 vCPUs (Intel Xeon), summing to 91 s.", "BoltzTraP2, band interpolation and Boltzmann transport (10 atoms, 11 bands, 188 irreducible k-points): 6 s on 4 vCPUs (AMD EPYC).", "Together these used 28 vCPU-minutes."]}}